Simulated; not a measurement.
{"formula": "Ba3CdRu2O9", "space_group": "P6_3/mmc", "property": "Bader charges", "method": {"name": "r²SCAN, with Bader's analysis of the density", "program": "our DFT code", "known_error": "In our tests on over 100 crystals, our DFT code's and VASP's mean charges of an element differed by 0.01 e in the median, and by about 0.3 e at most, in perchlorates, where our DFT code's match a calculation with all the electrons."}, "notes": ["A Bader charge is not an oxidation state: in a salt it's usually smaller, and in an alloy it also counts how the atoms share the space.", "Our own script averages the atoms' charges, and gives any maximum of the density on a bond between two like atoms of a non-metal or metalloid to those atoms.", "The remaining notes are on the crystal's structure and ground state.", "r²SCAN can choose the wrong magnetic order, or give one to a crystal that really has none."], "caution": "The crystal's structure or ground state is in some doubt; see the notes after the results.", "values": {"mean_charges_e": {"Ba": 1.63, "Cd": 1.39, "Ru": 2.04, "O": -1.15}, "mean_basin_volumes_Å3": {"Ba": 23.0, "Cd": 12.7, "Ru": 9.6, "O": 13.0}}, "structure": {"cell": {"a": 5.887, "c": 14.551}, "sites": [["Ba", "2b", 0, 0, 0.25], ["Ba", "4f", "1/3", "2/3", 0.0928], ["Cd", "2a", 0, 0, 0], ["Ru", "4f", "1/3", "2/3", 0.6582], ["O", "6h", 0.5159, 0.0318, 0.25], ["O", "12k", 0.1766, 0.3532, 0.5894]], "relaxed_in": "r²SCAN", "starting_structure": "a guess, made by putting other elements into another crystal's structure, and relaxing or resizing it with learned potentials"}, "ground_state": {"method": "r²SCAN", "program": "our DFT code", "energy_above_hull_meV_per_atom": 0, "magnetic_order": "antiferromagnetic"}, "notes_on_the_results": {"notes": ["The remaining notes are on the crystal's structure and ground state.", "Without a U, the gap in r²SCAN of a compound with moments on an open d shell can be several times too narrow.", "The ground state leaves out spin–orbit coupling, which is strong on Ru, and can change or remove the moments, and with them the order and any gap."]}, "run_times": {"this_property": ["Our DFT code, r²SCAN single point with Bader charges (30 atoms, 147 k-points, spin-polarised): 88 s on 16 vCPUs (Intel Xeon)."]}}